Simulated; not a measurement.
{"property": "binding of a point defect to a dislocation", "host": "Cu", "host_structure": "fcc", "dislocation": "1/2⟨110⟩ edge dislocation", "burgers_vector": "1/2⟨110⟩, 2.52 Å long", "line": "⟨112⟩", "glide_plane": "{111}", "defect": "Fe in place of Cu", "series": ["Substitutes for Cu, and its vacancy, at the 1/2⟨110⟩ edge dislocation in Cu, by defect", "Fe in place of Cu at the dislocations of Cu, by dislocation", "Substitutional Fe at the 1/2⟨110⟩ edge dislocation in fcc elements, by host"], "definition": "The defect's energy in the perfect crystal less that at its best place found at the core, each over the same cell without it, so that a positive value means attraction. The defect is defined by the atoms added and removed, and may take any shape.", "cell": "A periodic cell of 744 atoms, 8.7 Å long along the line, has two straight dislocations of opposite sign. Each lies 22 Å from the nearest other, and the cell was strained to cancel its mean normal stresses across the line, which leaves shear stresses of up to 0.7 GPa. Like dislocations repeat every 39 Å on a glide plane, which makes a split or spread core narrower than a lone one. One dislocation takes the defect.", "method": "Plane-wave PAW DFT in our DFT code, at 0 K, with no vibrations or spin–orbit coupling. Every run has a cutoff of 330 eV (the middle of its fade, and below the program's default for many elements), with our DFT code's larger frozen core for Cu, and Gaussian smearing of 0.25 eV. PBEsol relaxed the structures, at its own lattice. The values in r²SCAN and RPBE are single points on those, scaled to each one's own volume. Each supercell's energy follows our DFT code's search for lower electronic states, magnetic ones included. The reference is a perfect supercell of 288 atoms with the same length along the line. Forces are under 0.02 eV/Å, with the atoms over 10 Å across the line from the defect held, on a 1×1×2 k-mesh that is shifted by a quarter step. Half-shifted meshes of 1×2×6 and 3×3×7 in the two cells, run from the same moments with no new search, change PBEsol's binding by -0.04 eV, which is added to each method's value. They also decide between places within 0.08 eV.", "search": "At the core the learned potential PET-OMat made 47 relaxations, from unlike sites and from random leaps. DFT relaxed 6 structures: the lowest of those and some sites picked for their strain or bonding. The perfect crystal was searched likewise, with 1 in DFT.", "known_errors": "This kind of calculation narrowly missed its check against measurements. r²SCAN gave 9 of 13 bindings within a factor of 1.5 (median error 18%), while H in Al, N in Fe, O in Ta and Ag in Al were 36 to 70% too weak. Differences between like cases had 13 of 16 signs right, but a median error of 53%, where 50% was allowed. That covers only the hosts Al, Fe, Ni, Cu, Ag, Ta and W. In a test with embedded-atom potentials, this cell bound a vacancy 16% more strongly in Al and 26% more strongly in Cu than a cell over twice as wide. In 5 DFT repeats, a line at least half as long again changed the binding by 0.015 eV (3%) on average. In 11 random cases, a search twice as wide and from another seed changed none by over 0.03 eV (3%). On nine bindings in Al, Cu, Mo and W, eight of them in smaller cells, r²SCAN in VASP differed by 0.012 eV (2%) on average, and by at most 0.035 eV (9%). On 27 in Al, Nb and Ta it differed by 0.029 eV (4%) on average, and most for Fe, whose moments differed too: by 0.12 eV (14%) in Ta, and by 0.23 eV in Nb, where our DFT code found no binding. In 58 tests of r²SCAN, PBEsol and RPBE on small cells, these settings gave forces within 0.5% of those at 600 eV with the default cores.", "doubts": ["Some of these results are doubtful; see the notes after them."], "binding_energy_eV": {"PBEsol": 0.0, "r²SCAN": 0.04, "RPBE": -0.01}, "agreement": "At least one is within 0.03 eV of zero, so the sign is unsure. They span 0.05 eV, or 300% of their mean size.", "by_place": {"about": "PBEsol's binding at each unlike place that it relaxed, on the relaxations' mesh, plus the finer meshes' change of the best place's binding. So the other rows can be 0.1 eV off.", "columns": ["x from the core's middle (Å)", "y", "the clean site's volume (% over the crystal's)", "nearest atoms", "binding (eV)"], "rows": [[-4.0, 3.3, 3.7, "12 Cu at 2.49–2.66 Å", 0.0], [15.9, -0.4, 0.0, "12 Cu at 2.51–2.53 Å", 0.0, "between the dislocations"], [0.0, -5.0, -1.5, "12 Cu at 2.45–2.56 Å", -0.01], [-4.8, -2.9, -2.6, "12 Cu at 2.44–2.53 Å", -0.02], [4.1, 1.3, 5.9, "13 Cu at 2.44–2.95 Å", -0.02], [4.8, -0.8, -2.5, "11 Cu at 2.39–2.54 Å", -0.06]]}, "structures_in_PBEsol": {"about": "Of the main states. Atoms are given in Å from the guest, with z along the line, and at the core y normal to {111}. The crystal's nearest neighbours are 2.52 Å apart. A Löwdin charge depends on its basis, and suits only a comparison of the two places.", "clean_core": {"atoms_unlike_the_crystal's_by_common_neighbour_analysis_in_4.36_ang_of_line": {"bcc": 2, "hcp": 10, "other": 8}}, "at_the_core": {"ang_from_the_core's_middle": 5.2, "side": "away from the extra half-plane (stretched)", "clean_site's_Voronoi_volume_percent_over_the_crystal's": 3.7, "nearest_atoms": "12 Cu at 2.49–2.66 Å", "ang_off_its_site": 0.0, "host_atoms_that_moved_over_0.3_bonds": 0, "Lowdin_charge_e": 0.15, "moment_added_to_the_cell_muB": 2.7, "guest's_Hirshfeld_moment_muB": 2.63, "atoms": ["Fe 0.00 0.00 0.00", "Cu 1.32 -2.03 -0.58", "Cu -1.27 2.06 0.63", "Cu 1.36 2.01 0.64", "Cu -1.40 -1.99 -0.65", "Cu -1.33 0.03 2.17", "Cu 1.33 -0.01 -2.17", "Cu 0.04 2.03 -1.54", "Cu -0.03 -2.01 1.57", "Cu 1.33 -0.01 2.20", "Cu -1.33 0.03 -2.20", "Cu -2.64 0.08 -0.04", "Cu 2.66 -0.02 0.02", "Cu -0.03 -2.02 -2.79", "Cu 0.04 2.03 2.82", "Cu -2.74 -1.94 1.49", "Cu -2.58 2.11 -1.56", "Cu 2.68 2.00 -1.54", "Cu 2.66 -2.03 1.62"]}, "in_the_perfect_crystal": {"nearest_atoms": "12 Cu at 2.52 Å", "ang_off_its_site": 0.0, "host_atoms_that_moved_over_0.3_bonds": 0, "Lowdin_charge_e": 0.14, "moment_added_to_the_cell_muB": 2.7, "guest's_Hirshfeld_moment_muB": 2.57, "atoms": ["Fe 0.00 0.00 0.00", "Cu 0.00 2.06 -1.45", "Cu 1.26 0.00 -2.18", "Cu -1.26 0.00 2.18", "Cu -2.52 0.00 0.00", "Cu 0.00 -2.06 1.45", "Cu 2.52 0.00 0.00", "Cu -1.26 2.06 0.73", "Cu -1.26 0.00 -2.18", "Cu 1.26 2.06 0.73", "Cu 1.26 -2.06 -0.73", "Cu 1.26 0.00 2.18", "Cu -1.26 -2.06 -0.73", "Cu 2.52 2.06 -1.45", "Cu -2.52 2.06 -1.45", "Cu -2.52 -2.06 1.46", "Cu 0.00 2.06 2.91", "Cu 0.00 -2.06 -2.91", "Cu 2.52 -2.06 1.45"]}}, "notes_on_the_results": {"doubts": ["The defect is hardly bound or is repelled, so the value is only that of the best place tried, 5 Å from the core's middle, and would tend to zero farther out."]}, "run_times": ["PBEsol relaxation of the host alone in the dipole's cell, with a search for lower electronic states, in our DFT code (744 atoms): 177 s on one H200.", "a search of a defect's sites and shapes, with the learned potential PET-OMat, 2 runs (288 to 744 atoms): 59 to 131 s each on 16 vCPUs (AMD EPYC).", "PBEsol relaxation of the defect in the dipole's cell, with a search for lower electronic states, in our DFT code, 6 runs (744 atoms): 165 to 171 s each on one H100.", "PBEsol single point of the host alone in the dipole's cell, on a finer mesh, in our DFT code (744 atoms): 38 s on one H200.", "PBEsol single point of the defect in the dipole's cell, on a finer mesh, in our DFT code, 2 runs (744 atoms): 131 to 135 s each on one H100.", "PBEsol single point of the defect in the dipole's cell, on a finer mesh, in our DFT code (744 atoms): 104 s on one H200.", "r²SCAN single point of the defect in the dipole's cell, with a search for lower electronic states, in our DFT code (744 atoms): 215 s on one H200.", "r²SCAN single point of the host alone in the dipole's cell, with a search for lower electronic states, in our DFT code (744 atoms): 252 s on one H200.", "RPBE single point of the defect in the dipole's cell, with a search for lower electronic states, in our DFT code (744 atoms): 159 s on one H100.", "RPBE single point of the host alone in the dipole's cell, with a search for lower electronic states, in our DFT code (744 atoms): 149 s on one H200.", "PBEsol relaxation of the host alone in the perfect supercell, with a search for lower electronic states, in our DFT code (288 atoms): 675 s on 16 vCPUs (AMD EPYC).", "PBEsol relaxation of the defect in the perfect supercell, with a search for lower electronic states, in our DFT code (288 atoms): 920 s on 16 vCPUs (AMD EPYC).", "PBEsol single point of the host alone in the perfect supercell, on a finer mesh, in our DFT code (288 atoms): 26 s on one H200.", "PBEsol single point of the defect in the perfect supercell, on a finer mesh, in our DFT code (288 atoms): 53 s on one H200.", "r²SCAN single point of the defect in the perfect supercell, with a search for lower electronic states, in our DFT code (288 atoms): 1,658 s on 16 vCPUs (AMD EPYC).", "r²SCAN single point of the host alone in the perfect supercell, with a search for lower electronic states, in our DFT code (288 atoms): 1,146 s on 16 vCPUs (AMD EPYC).", "RPBE single point of the defect in the perfect supercell, with a search for lower electronic states, in our DFT code (288 atoms): 1,072 s on 16 vCPUs (AMD EPYC).", "RPBE single point of the host alone in the perfect supercell, with a search for lower electronic states, in our DFT code (288 atoms): 707 s on 16 vCPUs (AMD EPYC)."]}